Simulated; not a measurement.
{"series": "Pairs of Al on a site of Ge with a defect on a site of Ge in rutile GeO2, at the charge 0", "what_changes": "the partner", "about": "These values are gathered from the members' own records, and the series may have further members that aren't given here. A pair of members is compared in the methods that have both. The methods disagree on it if two put it in opposite orders, each by more than any stated margin, and it's otherwise too close to tell if one is within that margin. Signs are counted likewise. A percentage is null where the mean size is within the margin. Agreement between methods doesn't show that they're right.", "quantities": [{"quantity": "the relaxation volume, in Å³", "methods_and_checks": ["Plane-wave PAW DFT, from supercells' stresses, with each method on its own lattice. Against measurements, and as a share of their mean size, HSE06 missed the volumes of 12 dopants in Si, Ge, GaAs and diamond by 20% on average, the pressure shifts of 16 levels in Si, Ge, GaAs and InP by 19%, and the traceless dipoles of 6 defects in Si and diamond by 26%, with every clear sign right. Most of those levels' shifts are largely the band's own. No other host was checked, and so no oxide or nitride."], "members": [{"member": "Al on a site of Ge", "HSE06": 0.9, "DD-r²SCAN": 1.5, "HSEsol": 0.8}, {"member": "As on a site of Ge", "HSE06": -1.7, "DD-r²SCAN": -1.6, "r²SCAN": -1.6}, {"member": "Ga on a site of Ge", "HSE06": 4.1, "DD-r²SCAN": 4.4, "HSEsol": 3.8}, {"member": "Sb on a site of Ge", "HSE06": 5.6, "DD-r²SCAN": 5.6, "r²SCAN": 5.7}, {"member": "Si on a site of Ge", "HSE06": -4.0, "DD-r²SCAN": -3.4, "HSEsol": -3.9}], "agreement": {"margin": 0.7, "all methods": {"on_each_member's_sign": {"agree": 5, "disagree": 0}, "on_each_pair's_order": {"agree": 10, "disagree": 0}}, "DD-r²SCAN against HSE06": {"on_each_member's_sign": {"agree": 5, "disagree": 0}, "on_each_pair's_order": {"agree": 10, "disagree": 0}, "mean_difference": 0.32, "mean_absolute_difference_as_percent_of_the_mean_size": 9.8, "mean_absolute_difference_in_changes_between_members_as_percent_of_their_mean_size": 6.8}, "HSEsol against HSE06": {"on_each_member's_sign": {"agree": 3, "disagree": 0}, "on_each_pair's_order": {"agree": 3, "disagree": 0}, "mean_difference": -0.1, "mean_absolute_difference_as_percent_of_the_mean_size": 5.6, "mean_absolute_difference_in_changes_between_members_as_percent_of_their_mean_size": 4.9}, "r²SCAN against HSE06": {"on_each_member's_sign": {"agree": 2, "disagree": 0}, "on_each_pair's_order": {"agree": 1, "disagree": 0}, "mean_difference": 0.1, "mean_absolute_difference_as_percent_of_the_mean_size": 2.7, "mean_absolute_difference_in_changes_between_members_as_percent_of_their_mean_size": 0.0}}}]}